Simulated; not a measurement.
{"material": "F-43m NiMnSb(110) on Cm ScAl₃N₄(010) [wurtzite (11-20)]", "family": "metals on semiconductors and insulators", "design": {"substrate": "ScAl3N4", "film": "NiMnSb", "fit": 1}, "method": "One abrupt interface between two stoichiometric slabs in vacuum, at 0 K, with the film strained to the substrate. Indices are on the axes of each space group's standard setting. Each crystal was relaxed beforehand in r²SCAN+rVV10 in VASP. The learned potential PET-MAD ranked its faces and endings, and with D3 chose the arrangement, and but for magnetic metals and some other magnets set the film's thinning and inner displacements and each slab's far face, which DFT holds as they are. r²SCAN+rVV10 in our DFT code (PAW, 480 eV, dipole correction) relaxed up to 6 Å on each side of the interface, and the same atoms of each slab alone, for up to three pairs of endings. The values are those of the pair with the highest work of separation less the cost of its two cuts, which is the potential's less what the bare slabs gain in DFT. Band edges are those of the unstrained bulk crystals in HSE06, plus any spin–orbit shift from r²SCAN in VASP, lined up by the atoms' potentials in each slab's middle, and followed to the interface along any field there.", "check_against_measurements": {"summary": "The barriers were compared with published measurements on 249 pairs, whatever face was measured and with a pair's two barriers related by its measured gap, and were 0.45 eV off for electrons and 0.53 for holes (root mean square), with the largest misses on wide gaps. Their differences between two substrates under one metal beat predicting none, though for electrons only narrowly without the gaps of over 5 eV, but those between two metals on one substrate didn't: they were 0.44 eV off against 0.38, though 70% of those measured at 0.2 eV or more had the right sign. The works were compared with those of 62 pairs, mostly from liquid drops on ceramics or glass and then raised by 28% (the median by which the solid metals' calculated surface energies exceed their liquids' measured surface tensions), and were 0.76 J/m² too high on average, most of all on nitrides, SiC and diamond, and their differences were worse than predicting none (1.04 against 0.54 J/m²). The dipole is unchecked. Where two metals' barriers were calculated to differ by 0.65 eV or more, the measured difference was typically a third of that, so a ranking of metals is the calculation's, and may not hold in real contacts. The 25 electron barriers that were calculated at 0.6 eV or less, with 1.5 eV or more for holes, were 0.5 eV too low on average. About a fifth of the library was added after this comparison: most of its magnets, ordered alloys and semimetals, every crystal of over 24 atoms, and those with Pr, Nd or a noble gas. Eleven electron barriers with those metals, seven of them Cr's, were then 0.77 eV off, or 0.43 without Cr on BN, which was 2.2 eV too low. Three more were stopped unfinished.", "properties": {"electron barrier": {"bar": "missed, with an error in a change of substrate of 0.63 eV, against a bar of 0.40 and 1.31 for predicting no change", "least_change_taken_as_resolved": "0.65 eV"}, "hole barrier": {"bar": "missed, with an error in a change of substrate of 0.80 eV, against a bar of 0.40 and 1.71 for predicting no change", "least_change_taken_as_resolved": "0.8 eV"}}, "failed": {"a barrier's change between two metals on one substrate": "an error of 0.44 eV, against a bar of 0.40 and 0.38 for predicting no change", "work of separation": "an error in a change of 1.04 J/m², against a bar of 0.45 and 0.54 for predicting no change"}}, "known_limit": "Against measurements of liquid metals on crystals with a gap, this method's works of separation did worse than predicting no change. They are those of ideal, clean faces, and can be many times the measured ones, above all on diamond, SiC and nitrides. Our DFT code often warns that a k-mesh, which is shifted off Γ, lacks the crystal's symmetry. For 107 bulk crystals with that warning, the HSE06 gaps were within 0.1 eV of VASP's. Its effect on the slabs is untested.", "warnings": ["r²SCAN often makes a magnetic metal's moments too large, as it may NiMnSb's.", "ScAl₃N₄ is a small ordered cell, which stands for a crystal whose mixed atoms are usually disordered. Its gap and band edges may differ from a random one's by a few tenths of an eV.", "Nothing tests how far the two crystals would react in time, or whether this interface could be grown. Other faces, endings or oxygen contents can give very different values."], "substrate": {"formula": "ScAl3N4", "space_group": "Cm", "lattice_lengths_A": [11.554, 3.202, 5.592], "face": "(010)", "cells_in_the_ending": 1, "outer_planes_before_relaxing": "ScAl₃N₄, ScAl₃N₄ at 1.6 Å", "on_the_relaxed_bare_face": "each element's outermost atom lies at a depth of 0.0 Å for Sc, 0.1 Å for N and 0.4 Å for Al", "hse06_gap_eV": 5.04, "r2scan_rvv10_gap_without_spin_orbit_coupling_eV": 4.23, "spin_orbit_coupling_included": false, "bare_ionisation_energy_eV": 6.02, "bare_electron_affinity_eV": 0.98}, "film": {"formula": "NiMnSb", "space_group": "F-43m", "lattice_lengths_A": [5.867, 5.867, 5.867], "face": "(110)", "cells_in_the_ending": 1, "outer_planes_before_relaxing": "NiMnSb, NiMnSb at 2.1 Å", "on_the_relaxed_bare_face": "each element's outermost atom lies at a depth of 0.0 Å for Sb, 0.2 Å for Mn and 0.2 Å for Ni", "note": "The lattice lengths are the unstrained crystal's, and the bare levels the strained film's.", "bare_work_function_eV": 4.53}, "fit": "5 cells of NiMnSb(110) on 2 of ScAl₃N₄(010), with [001] along [001], in 113.1 Å² and 282 atoms; the film is strained by −2.5% and −4.7% in the plane and +4.0% along its normal", "values": {"electron_barrier_eV": 2.52, "hole_barrier_eV": 2.52, "work_of_separation_J_per_m2": 1.47, "shortest_distance_across_A": 1.92, "interface_dipole_eV": 1.03}, "standard_errors": {}, "definitions": {"electron_barrier_eV": "The substrate's conduction edge less the Fermi level.", "hole_barrier_eV": "The Fermi level less the substrate's valence edge.", "work_of_separation_J_per_m2": "The energy to part the interface into two relaxed slabs, with the film still strained.", "shortest_distance_across_A": "The shortest distance between an atom of the substrate and one of the film.", "interface_dipole_eV": "How far joining raises the film's levels against the substrate's, from where a common vacuum level puts them."}, "search": ["the learned potential PET-MAD, with D3's dispersion, relaxed 32 placings, and has a work of separation of 1.73 J/m² for this one", "ScAl₃N₄ ends, before relaxing and in one cell of its face, in ScAl₃N₄, ScAl₃N₄ at 1.6 Å", "NiMnSb ends, before relaxing and in one cell of its face, in NiMnSb, NiMnSb at 2.1 Å", "ScAl₃N₄'s indices are on its ordered cell's axes, and its (010) is the (11-20) face of its parent wurtzite", "the potential has no spin, and was given Ti in place of Mn", "in the search, magnetic NiMnSb kept its bulk's structure throughout"], "other_endings": [], "bonding": "shortest distance across 1.92 Å (Mn–N, the film's atom first); contacts within 1.17 times their covalent radii and 0.7 Å of both atoms' shortest: Mn–N 4.4 per nm² at 1.92–2.22 Å, Ni–N 2.7 per nm² at 1.96–2.02 Å, Ni–Al 2.7 per nm² at 2.45–2.54 Å, Mn–Al 3.5 per nm² at 2.57–2.81 Å, Sb–Sc 2.7 per nm² at 2.75–3.46 Å, Mn–Sc 1.8 per nm² at 2.79–2.80 Å, Sb–Al 1.8 per nm² at 2.81–2.96 Å", "magnetism": ["bulk NiMnSb is ferromagnetic, with 3.9 µB on Mn and 4.0 µB for each formula unit, which came lowest from 9 collinear starts in VASP's r²SCAN before it was relaxed, by 77 meV for each magnetic atom; longer and non-collinear orders weren't tried, and the real crystal's may differ", "in our DFT code's spheres, which differ from VASP's, its magnetic atoms nearest the interface have 3.2 to 3.6 µB on Mn, against 3.9 µB on Mn at the bare face; inside the slab they have 3.7 to 3.8 µB on Mn", "with spins started as in the bulk, the joined cell has 119.0 µB, and its parts 122.0"], "moments_of_the_structures_atoms_bohr_magnetons": [-0.0, -0.0, 0.0, 0.0, 0.0, 0.0, 0.0, 0.0, -0.0, 0.0, 0.0, -0.0, -0.0, -0.0, 0.0, -0.0, -0.0, 0.0, -0.0, 0.0, 0.0, -0.0, 0.0, -0.0, -0.0, -0.0, 0.0, -0.0, 0.0, -0.0, 0.0, -0.0, -0.0, -0.0, -0.0, -0.0, -0.0, -0.0, -0.0, -0.0, -0.0, -0.0, -0.0, -0.0, 0.0, -0.0, -0.0, -0.0, 0.0, -0.0, -0.0, -0.0, -0.0, -0.0, -0.0, -0.0, -0.0, -0.0, 0.0, -0.0, 0.0, -0.0, -0.0, -0.0, 0.0, -0.0, -0.0, 0.0, -0.0, -0.0, -0.0, -0.0, 0.0, -0.0, -0.0, -0.0, 0.0, -0.0, 0.0, -0.0, 0.01, -0.0, 0.0, 0.0, 0.0, -0.01, 0.0, -0.0, -0.0, -0.0, 0.0, -0.02, 0.01, -0.01, -0.01, -0.02, -0.0, 0.0, -0.0, -0.0, 0.0, 0.0, 0.0, -0.0, -0.0, -0.0, -0.0, 0.0, -0.0, -0.0, 0.0, -0.0, -0.0, -0.0, -0.0, -0.0, 0.0, -0.0, -0.0, -0.0, -0.0, -0.0, 0.0, -0.0, -0.0, -0.0, 0.0, -0.0, -0.0, -0.0, 0.0, -0.0, -0.0, -0.0, -0.0, -0.0, 0.0, -0.0, 0.0, -0.0, -0.0, -0.0, -0.0, -0.0, 0.0, -0.0, 0.0, -0.0, -0.0, -0.0, -0.0, -0.0, -0.0, -0.0, 0.0, -0.0, -0.0, -0.0, -0.0, -0.0, 0.0, -0.0, 0.0, -0.0, -0.0, -0.0, -0.0, -0.0, 0.0, -0.0, 0.0, 0.0, -0.0, -0.0, 0.0, -0.0, 0.0, 0.0, 0.0, 0.0, 0.0, 0.0, 0.0, -0.01, 0.01, -0.02, -0.0, -0.0, -0.04, -0.03, 0.03, -0.01, 3.9, 0.17, -0.09, 3.76, 0.19, -0.04, 3.74, 0.23, -0.06, 3.65, 0.23, -0.06, 3.66, 0.09, -0.06, 3.45, 0.16, -0.06, 3.89, 0.18, -0.1, 3.76, 0.19, -0.04, 3.76, 0.23, -0.06, 3.72, 0.24, -0.05, 3.73, 0.15, -0.05, 3.19, 0.08, -0.08, 3.89, 0.18, -0.1, 3.76, 0.19, -0.04, 3.77, 0.22, -0.06, 3.74, 0.28, -0.05, 3.71, 0.16, -0.05, 3.53, 0.16, -0.09, 3.89, 0.18, -0.1, 3.76, 0.19, -0.04, 3.76, 0.22, -0.06, 3.74, 0.23, -0.05, 3.74, 0.15, -0.05, 3.48, 0.19, -0.09, 3.9, 0.18, -0.09, 3.76, 0.19, -0.04, 3.74, 0.23, -0.06, 3.72, 0.23, -0.06, 3.63, 0.15, -0.06, 3.65, 0.19, -0.06], "structure": {"cell_A": [[5.592, 0.0, 0.0], [0.001, 20.222, 0.0], [0.0, 0.0, 44.8]], "symbols": "Sc Al Al Al N N N N Sc Al Al Al N N N N Sc Al Al Al N N N N Sc Al Al Al N N N N Sc Al Al Al N N N N Sc Al Al Al N N N N Sc Al Al Al N N N N Sc Al Al Al N N N N Sc Al Al Al N N N N Sc Al Al Al N N N N Sc Al Al Al N N N N Sc Al Al Al N N N N Sc Al Al Al N N N N Sc Al Al Al N N N N Sc Al Al Al N N N N Sc Al Al Al N N N N Sc Al Al Al N N N N Sc Al Al Al N N N N Sc Al Al Al N N N N Sc Al Al Al N N N N Sc Al Al Al N N N N Sc Al Al Al N N N N Sc Al Al Al N N N N Sc Al Al Al N N N N Mn Ni Sb Mn Ni Sb Mn Ni Sb Mn Ni Sb Mn Ni Sb Mn Ni Sb Mn Ni Sb Mn Ni Sb Mn Ni Sb Mn Ni Sb Mn Ni Sb Mn Ni Sb Mn Ni Sb Mn Ni Sb Mn Ni Sb Mn Ni Sb Mn Ni Sb Mn Ni Sb Mn Ni Sb Mn Ni Sb Mn Ni Sb Mn Ni Sb Mn Ni Sb Mn Ni Sb Mn Ni Sb Mn Ni Sb Mn Ni Sb Mn Ni Sb Mn Ni Sb Mn Ni Sb", "substrate_atoms": 192, "positions_from_the_learned_potential_A": [[2.72, 4.99, 7.05], [4.48, 2.71, 7.62], [3.01, 0.13, 7.5], [4.41, 7.66, 7.53], [4.64, 4.47, 7.33], [2.86, 1.93, 7.41], [4.55, 9.41, 7.13], [2.78, 6.93, 7.41], [0.03, 10.06, 8.72], [1.87, 7.6, 8.86], [5.57, 5.1, 8.82], [1.83, 2.55, 8.87], [2.0, 9.51, 8.86], [0.0, 7.06, 8.88], [1.73, 4.41, 8.74], [0.01, 2.03, 8.92], [2.77, 5.04, 10.4], [4.69, 2.62, 10.51], [2.84, 0.04, 10.47], [4.64, 7.6, 10.49], [4.78, 4.52, 10.46], [2.82, 2.01, 10.47], [4.58, 9.48, 10.4], [2.78, 7.12, 10.49], [0.0, 10.11, 12.05], [1.91, 7.68, 12.05], [0.04, 5.11, 12.05], [1.86, 2.54, 12.05], [2.0, 9.58, 12.05], [0.04, 7.07, 12.05], [1.76, 4.41, 12.05], [0.0, 2.08, 12.05], [2.8, 5.05, 13.65], [4.7, 2.63, 13.65], [2.83, 0.05, 13.65], [4.66, 7.6, 13.65], [4.79, 4.53, 13.65], [2.84, 2.01, 13.65], [4.55, 9.47, 13.65], [2.8, 7.13, 13.65], [0.0, 10.11, 15.25], [1.91, 7.68, 15.25], [0.04, 5.11, 15.25], [1.86, 2.54, 15.25], [2.0, 9.58, 15.25], [0.04, 7.07, 15.25], [1.76, 4.41, 15.25], [0.0, 2.08, 15.25], [2.8, 5.05, 16.86], [4.7, 2.63, 16.86], [2.83, 0.05, 16.86], [4.66, 7.6, 16.86], [4.79, 4.53, 16.86], [2.84, 2.01, 16.86], [4.55, 9.47, 16.86], [2.8, 7.13, 16.86], [0.0, 10.11, 18.46], [1.91, 7.68, 18.46], [0.04, 5.11, 18.46], [1.86, 2.54, 18.46], [2.0, 9.58, 18.46], [0.04, 7.07, 18.46], [1.76, 4.41, 18.46], [0.0, 2.08, 18.46], [2.78, 5.04, 20.1], [4.69, 2.65, 20.01], [2.82, 0.06, 20.0], [4.66, 7.61, 20.03], [4.78, 4.55, 20.06], [2.83, 2.04, 20.05], [4.57, 9.48, 20.1], [2.81, 7.12, 20.02], [5.58, 10.08, 21.74], [1.93, 7.65, 21.58], [0.03, 5.12, 21.65], [1.85, 2.56, 21.64], [2.0, 9.56, 21.73], [0.07, 7.07, 21.62], [1.76, 4.43, 21.8], [0.0, 2.11, 21.57], [2.69, 4.91, 23.52], [4.72, 2.68, 23.14], [2.71, 20.2, 23.04], [4.68, 7.55, 23.2], [4.71, 4.57, 23.26], [2.88, 1.96, 23.18], [4.51, 9.42, 23.38], [2.89, 6.98, 23.11], [5.45, 9.91, 25.08], [1.86, 7.64, 24.42], [5.54, 5.14, 24.81], [1.85, 1.73, 24.77], [1.89, 9.4, 24.95], [0.19, 6.97, 24.67], [1.62, 4.64, 25.46], [0.1, 2.18, 24.59], [2.72, 15.1, 7.05], [4.48, 12.82, 7.62], [3.01, 10.24, 7.5], [4.41, 17.77, 7.53], [4.64, 14.58, 7.33], [2.86, 12.04, 7.41], [4.55, 19.52, 7.13], [2.78, 17.04, 7.41], [0.03, 20.17, 8.72], [1.87, 17.71, 8.86], [5.57, 15.21, 8.82], [1.83, 12.66, 8.87], [2.01, 19.63, 8.86], [0.0, 17.17, 8.88], [1.73, 14.52, 8.74], [0.01, 12.14, 8.92], [2.77, 15.15, 10.4], [4.69, 12.73, 10.51], [2.84, 10.15, 10.47], [4.64, 17.71, 10.49], [4.78, 14.63, 10.46], [2.82, 12.12, 10.47], [4.58, 19.59, 10.4], [2.78, 17.23, 10.49], [0.0, 20.22, 12.05], [1.91, 17.79, 12.05], [0.04, 15.22, 12.05], [1.86, 12.66, 12.05], [2.0, 19.69, 12.05], [0.04, 17.18, 12.05], [1.76, 14.53, 12.05], [0.0, 12.19, 12.05], [2.8, 15.17, 13.65], [4.7, 12.74, 13.65], [2.83, 10.16, 13.65], [4.66, 17.71, 13.65], [4.79, 14.64, 13.65], [2.84, 12.12, 13.65], [4.55, 19.58, 13.65], [2.8, 17.25, 13.65], [0.0, 20.22, 15.25], [1.91, 17.79, 15.25], [0.04, 15.22, 15.25], [1.86, 12.66, 15.25], [2.0, 19.69, 15.25], [0.04, 17.18, 15.25], [1.76, 14.53, 15.25], [0.0, 12.19, 15.25], [2.8, 15.17, 16.86], [4.7, 12.74, 16.86], [2.83, 10.16, 16.86], [4.66, 17.71, 16.86], [4.79, 14.64, 16.86], [2.84, 12.12, 16.86], [4.55, 19.58, 16.86], [2.8, 17.25, 16.86], [0.0, 20.22, 18.46], [1.91, 17.79, 18.46], [0.04, 15.22, 18.46], [1.86, 12.66, 18.46], [2.0, 19.69, 18.46], [0.04, 17.18, 18.46], [1.76, 14.53, 18.46], [0.0, 12.19, 18.46], [2.78, 15.12, 20.1], [4.72, 12.71, 20.06], [2.83, 10.15, 20.07], [4.63, 17.7, 20.01], [4.79, 14.61, 20.06], [2.84, 12.13, 20.09], [4.52, 19.57, 20.03], [2.78, 17.19, 20.03], [5.54, 0.04, 21.59], [1.84, 17.76, 21.56], [0.01, 15.2, 21.64], [1.89, 12.65, 21.67], [1.9, 19.65, 21.5], [5.58, 17.14, 21.58], [1.77, 14.54, 21.84], [0.04, 12.16, 21.67], [2.75, 15.29, 23.46], [4.78, 12.65, 23.29], [2.8, 10.15, 23.36], [4.62, 17.75, 23.14], [4.7, 14.55, 23.25], [2.92, 12.1, 23.29], [4.41, 19.58, 23.13], [2.77, 17.32, 23.2], [5.19, 0.27, 24.68], [1.73, 17.98, 24.68], [5.56, 15.36, 24.62], [1.86, 12.8, 24.65], [1.58, 19.9, 24.58], [0.11, 17.15, 24.52], [1.6, 14.6, 25.23], [0.28, 11.93, 24.73], [3.99, 1.57, 37.75], [5.38, 19.77, 37.75], [1.19, 1.57, 37.75], [1.19, 19.77, 35.6], [2.59, 1.57, 35.6], [3.99, 19.77, 35.6], [3.99, 1.57, 33.44], [5.38, 19.77, 33.44], [1.19, 1.57, 33.44], [1.19, 19.77, 31.29], [2.59, 1.57, 31.29], [3.99, 19.77, 31.29], [3.99, 1.57, 29.13], [5.38, 19.77, 29.13], [1.19, 1.57, 29.13], [1.19, 19.77, 26.97], [2.59, 1.57, 26.97], [3.99, 19.77, 26.97], [3.99, 5.61, 37.75], [5.38, 3.59, 37.75], [1.19, 5.61, 37.75], [1.19, 3.59, 35.6], [2.59, 5.61, 35.6], [3.99, 3.59, 35.6], [3.99, 5.61, 33.44], [5.38, 3.59, 33.44], [1.19, 5.61, 33.44], [1.19, 3.59, 31.29], [2.59, 5.61, 31.29], [3.99, 3.59, 31.29], [3.99, 5.61, 29.13], [5.38, 3.59, 29.13], [1.19, 5.61, 29.13], [1.19, 3.59, 26.97], [2.59, 5.61, 26.97], [3.99, 3.59, 26.97], [3.99, 9.65, 37.75], [5.38, 7.63, 37.75], [1.19, 9.65, 37.75], [1.19, 7.63, 35.6], [2.59, 9.65, 35.6], [3.99, 7.63, 35.6], [3.99, 9.65, 33.44], [5.38, 7.63, 33.44], [1.19, 9.65, 33.44], [1.19, 7.63, 31.29], [2.59, 9.65, 31.29], [3.99, 7.63, 31.29], [3.99, 9.65, 29.13], [5.38, 7.63, 29.13], [1.19, 9.65, 29.13], [1.19, 7.63, 26.97], [2.59, 9.65, 26.97], [3.99, 7.63, 26.97], [3.99, 13.7, 37.75], [5.38, 11.68, 37.75], [1.19, 13.7, 37.75], [1.19, 11.68, 35.6], [2.59, 13.7, 35.6], [3.99, 11.68, 35.6], [3.99, 13.7, 33.44], [5.38, 11.68, 33.44], [1.19, 13.7, 33.44], [1.19, 11.68, 31.29], [2.59, 13.7, 31.29], [3.99, 11.68, 31.29], [3.99, 13.7, 29.13], [5.38, 11.68, 29.13], [1.19, 13.7, 29.13], [1.19, 11.68, 26.97], [2.59, 13.7, 26.97], [3.99, 11.68, 26.97], [3.99, 17.74, 37.75], [5.38, 15.72, 37.75], [1.19, 17.74, 37.75], [1.19, 15.72, 35.6], [2.59, 17.74, 35.6], [3.99, 15.72, 35.6], [3.99, 17.74, 33.44], [5.38, 15.72, 33.44], [1.19, 17.74, 33.44], [1.19, 15.72, 31.29], [2.59, 17.74, 31.29], [3.99, 15.72, 31.29], [3.99, 17.74, 29.13], [5.38, 15.72, 29.13], [1.19, 17.74, 29.13], [1.19, 15.72, 26.97], [2.59, 17.74, 26.97], [3.99, 15.72, 26.97]], "relaxed_positions_A": [[2.72, 4.99, 7.05], [4.48, 2.71, 7.62], [3.01, 0.13, 7.5], [4.41, 7.66, 7.53], [4.64, 4.47, 7.33], [2.86, 1.93, 7.41], [4.55, 9.41, 7.13], [2.78, 6.93, 7.41], [0.03, 10.06, 8.72], [1.87, 7.6, 8.86], [5.57, 5.1, 8.82], [1.83, 2.55, 8.87], [2.0, 9.51, 8.86], [0.0, 7.06, 8.88], [1.73, 4.41, 8.74], [0.01, 2.03, 8.92], [2.77, 5.04, 10.4], [4.69, 2.62, 10.51], [2.84, 0.04, 10.47], [4.64, 7.6, 10.49], [4.78, 4.52, 10.46], [2.82, 2.01, 10.47], [4.58, 9.48, 10.4], [2.78, 7.12, 10.49], [0.0, 10.11, 12.05], [1.91, 7.68, 12.05], [0.04, 5.11, 12.05], [1.86, 2.54, 12.05], [2.0, 9.58, 12.05], [0.04, 7.07, 12.05], [1.76, 4.41, 12.05], [0.0, 2.08, 12.05], [2.8, 5.05, 13.65], [4.7, 2.63, 13.65], [2.83, 0.05, 13.65], [4.66, 7.6, 13.65], [4.79, 4.53, 13.65], [2.84, 2.01, 13.65], [4.55, 9.47, 13.65], [2.8, 7.13, 13.65], [0.0, 10.11, 15.25], [1.91, 7.68, 15.25], [0.04, 5.11, 15.25], [1.86, 2.54, 15.25], [2.0, 9.58, 15.25], [0.04, 7.07, 15.25], [1.76, 4.41, 15.25], [0.0, 2.08, 15.25], [2.8, 5.05, 16.86], [4.7, 2.63, 16.86], [2.83, 0.05, 16.86], [4.66, 7.6, 16.86], [4.79, 4.53, 16.86], [2.84, 2.01, 16.86], [4.55, 9.47, 16.86], [2.8, 7.13, 16.86], [0.0, 10.11, 18.46], [1.91, 7.68, 18.46], [0.04, 5.11, 18.46], [1.86, 2.54, 18.46], [2.0, 9.58, 18.46], [0.04, 7.07, 18.46], [1.76, 4.41, 18.46], [0.0, 2.08, 18.46], [2.78, 5.03, 20.11], [4.69, 2.64, 20.02], [2.83, 0.07, 20.03], [4.66, 7.6, 20.05], [4.78, 4.54, 20.06], [2.83, 2.03, 20.05], [4.58, 9.49, 20.09], [2.81, 7.11, 20.03], [5.59, 10.07, 21.76], [1.92, 7.64, 21.61], [0.02, 5.11, 21.66], [1.84, 2.55, 21.65], [2.0, 9.55, 21.65], [0.05, 7.07, 21.64], [1.76, 4.42, 21.78], [-0.0, 2.09, 21.56], [2.71, 4.9, 23.51], [4.71, 2.62, 23.16], [2.75, 20.22, 23.11], [4.65, 7.54, 23.24], [4.73, 4.53, 23.25], [2.87, 1.96, 23.18], [4.5, 9.41, 23.36], [2.85, 6.99, 23.15], [5.42, 9.89, 25.09], [1.88, 7.61, 24.58], [5.55, 5.11, 24.82], [1.88, 1.82, 24.81], [1.81, 9.44, 24.72], [0.12, 6.99, 24.75], [1.64, 4.53, 25.29], [0.09, 2.02, 24.56], [2.72, 15.1, 7.05], [4.48, 12.82, 7.62], [3.01, 10.24, 7.5], [4.41, 17.77, 7.53], [4.64, 14.58, 7.33], [2.86, 12.04, 7.41], [4.55, 19.52, 7.13], [2.78, 17.04, 7.41], [0.03, 20.17, 8.72], [1.87, 17.71, 8.86], [5.57, 15.21, 8.82], [1.83, 12.66, 8.87], [2.01, 19.63, 8.86], [0.0, 17.17, 8.88], [1.73, 14.52, 8.74], [0.01, 12.14, 8.92], [2.77, 15.15, 10.4], [4.69, 12.73, 10.51], [2.84, 10.15, 10.47], [4.64, 17.71, 10.49], [4.78, 14.63, 10.46], [2.82, 12.12, 10.47], [4.58, 19.59, 10.4], [2.78, 17.23, 10.49], [0.0, 20.22, 12.05], [1.91, 17.79, 12.05], [0.04, 15.22, 12.05], [1.86, 12.66, 12.05], [2.0, 19.69, 12.05], [0.04, 17.18, 12.05], [1.76, 14.53, 12.05], [0.0, 12.19, 12.05], [2.8, 15.17, 13.65], [4.7, 12.74, 13.65], [2.83, 10.16, 13.65], [4.66, 17.71, 13.65], [4.79, 14.64, 13.65], [2.84, 12.12, 13.65], [4.55, 19.58, 13.65], [2.8, 17.25, 13.65], [0.0, 20.22, 15.25], [1.91, 17.79, 15.25], [0.04, 15.22, 15.25], [1.86, 12.66, 15.25], [2.0, 19.69, 15.25], [0.04, 17.18, 15.25], [1.76, 14.53, 15.25], [0.0, 12.19, 15.25], [2.8, 15.17, 16.86], [4.7, 12.74, 16.86], [2.83, 10.16, 16.86], [4.66, 17.71, 16.86], [4.79, 14.64, 16.86], [2.84, 12.12, 16.86], [4.55, 19.58, 16.86], [2.8, 17.25, 16.86], [0.0, 20.22, 18.46], [1.91, 17.79, 18.46], [0.04, 15.22, 18.46], [1.86, 12.66, 18.46], [2.0, 19.69, 18.46], [0.04, 17.18, 18.46], [1.76, 14.53, 18.46], [0.0, 12.19, 18.46], [2.78, 15.12, 20.12], [4.71, 12.72, 20.07], [2.84, 10.16, 20.07], [4.64, 17.71, 20.03], [4.79, 14.62, 20.06], [2.83, 12.14, 20.07], [4.54, 19.59, 20.05], [2.8, 17.2, 20.03], [5.56, 0.02, 21.65], [1.87, 17.75, 21.6], [0.01, 15.21, 21.67], [1.86, 12.66, 21.67], [1.93, 19.66, 21.55], [5.61, 17.15, 21.58], [1.76, 14.55, 21.82], [0.01, 12.16, 21.67], [2.74, 15.25, 23.48], [4.71, 12.66, 23.3], [2.78, 10.13, 23.28], [4.66, 17.72, 23.18], [4.7, 14.56, 23.25], [2.85, 12.08, 23.26], [4.45, 19.57, 23.2], [2.81, 17.29, 23.21], [5.23, 0.14, 24.83], [1.81, 17.94, 24.73], [5.58, 15.31, 24.68], [1.78, 12.69, 24.66], [1.71, 19.88, 24.69], [0.19, 17.11, 24.52], [1.62, 14.52, 25.15], [0.12, 11.95, 24.76], [4.03, 1.57, 37.71], [5.43, 19.77, 37.71], [1.23, 1.57, 37.71], [1.23, 19.77, 35.55], [2.63, 1.57, 35.55], [4.03, 19.77, 35.55], [4.03, 1.57, 33.4], [5.43, 19.77, 33.4], [1.23, 1.57, 33.4], [1.3, 19.77, 31.33], [2.66, 1.58, 31.29], [4.1, 19.77, 31.3], [4.13, 1.58, 29.21], [5.6, 19.78, 29.29], [1.37, 1.6, 29.1], [1.53, 19.79, 26.82], [2.84, 1.61, 27.06], [4.22, 19.72, 27.31], [4.03, 5.61, 37.71], [5.43, 3.59, 37.71], [1.23, 5.61, 37.71], [1.23, 3.59, 35.55], [2.63, 5.61, 35.55], [4.03, 3.59, 35.55], [4.03, 5.61, 33.4], [5.43, 3.59, 33.4], [1.23, 5.61, 33.4], [1.23, 3.58, 31.26], [2.59, 5.61, 31.24], [4.07, 3.62, 31.26], [3.94, 5.58, 29.05], [5.48, 3.59, 29.14], [1.23, 5.64, 29.06], [1.28, 3.48, 26.86], [2.49, 5.67, 26.64], [4.14, 3.7, 27.0], [4.03, 9.65, 37.71], [5.43, 7.63, 37.71], [1.23, 9.65, 37.71], [1.23, 7.63, 35.55], [2.63, 9.65, 35.55], [4.03, 7.63, 35.55], [4.03, 9.65, 33.4], [5.43, 7.63, 33.4], [1.23, 9.65, 33.4], [1.16, 7.63, 31.22], [2.53, 9.65, 31.24], [4.0, 7.64, 31.29], [3.81, 9.65, 29.12], [5.29, 7.62, 29.15], [1.08, 9.66, 29.04], [0.64, 7.38, 26.82], [2.08, 9.63, 26.7], [3.67, 7.74, 27.15], [4.03, 13.7, 37.71], [5.43, 11.68, 37.71], [1.23, 13.7, 37.71], [1.23, 11.68, 35.55], [2.63, 13.7, 35.55], [4.03, 11.68, 35.55], [4.03, 13.7, 33.4], [5.43, 11.68, 33.4], [1.23, 13.7, 33.4], [1.15, 11.68, 31.22], [2.58, 13.7, 31.25], [3.99, 11.67, 31.29], [3.91, 13.73, 29.05], [5.26, 11.68, 29.15], [1.19, 13.66, 29.1], [0.62, 11.92, 26.83], [2.42, 13.69, 26.81], [3.62, 11.59, 27.16], [4.03, 17.74, 37.71], [5.43, 15.72, 37.71], [1.23, 17.74, 37.71], [1.23, 15.72, 35.55], [2.63, 17.74, 35.55], [4.03, 15.72, 35.55], [4.03, 17.74, 33.4], [5.43, 15.72, 33.4], [1.23, 17.74, 33.4], [1.23, 15.73, 31.26], [2.66, 17.73, 31.3], [4.06, 15.69, 31.26], [4.11, 17.73, 29.22], [5.46, 15.72, 29.14], [1.35, 17.73, 29.13], [1.29, 15.86, 26.88], [2.76, 17.74, 27.08], [4.09, 15.66, 27.04]], "largest_force_eV_per_A": 0.064}, "run_times": ["structure search with the learned potential PET-MAD and D3 (282 atoms): 1,239 s on 16 vCPUs (AMD EPYC).", "r²SCAN+rVV10 potentials and edges of a bulk crystal in our DFT code (8 atoms): 4 s on 16 vCPUs (AMD EPYC).", "HSE06 band edges of a bulk crystal in our DFT code (8 atoms): 8 s on 16 vCPUs (AMD EPYC).", "r²SCAN+rVV10 relaxation of a slab in our DFT code (282 atoms): 3,958 s on 60 vCPUs (AMD EPYC).", "r²SCAN+rVV10 single point of a slab in our DFT code (282 atoms): 494 s on 60 vCPUs (AMD EPYC).", "r²SCAN+rVV10 relaxation of a slab in our DFT code, 2 runs (90 to 192 atoms): 168 to 446 s each on 16 vCPUs (AMD EPYC, Intel Xeon).", "r²SCAN+rVV10 single point of a slab in our DFT code, 2 runs (90 to 192 atoms): 156 to 238 s each on 16 vCPUs (Intel Xeon)."]}